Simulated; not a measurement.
{"formula": "NiSb2Se4", "space_group": "C2/m", "property": "Bader charges", "method": {"name": "r²SCAN+rVV10, with Bader's analysis of the density", "program": "our DFT code", "known_error": "In our tests on over 100 crystals, our DFT code's and VASP's mean charges of an element differed by 0.01 e in the median, and by about 0.3 e at most, in perchlorates, where our DFT code's match a calculation with all the electrons."}, "notes": ["A Bader charge is not an oxidation state: in a salt it's usually smaller, and in an alloy it also counts how the atoms share the space.", "Our own script averages the atoms' charges, and gives any maximum of the density on a bond between two like atoms of a non-metal or metalloid to those atoms.", "The values leave out spin–orbit coupling.", "The remaining notes are on the crystal's structure and ground state.", "Without a U, the gap in r²SCAN+rVV10 of a compound with moments on an open d shell can be several times too narrow.", "r²SCAN+rVV10 can choose the wrong magnetic order, or give one to a crystal that really has none."], "values": {"mean_charges_e": {"Ni": 0.69, "Sb": 1.0, "Se": -0.67}, "mean_basin_volumes_Å3": {"Ni": 11.8, "Sb": 24.1, "Se": 28.4}}, "structure": {"cell": {"a": 12.533, "b": 3.896, "c": 15.464, "beta": 113.26}, "sites": [["Ni", "2a", 0, 0, 0], ["Ni", "2d", 0, 0.5, 0.5], ["Sb", "4i", 0.1486, 0, 0.3737], ["Sb", "4i", 0.2229, 0, 0.8664], ["Se", "4i", 0.1456, 0, 0.5433], ["Se", "4i", 0.1447, 0, 0.1638], ["Se", "4i", 0.3869, 0, 0.0368], ["Se", "4i", 0.486, 0, 0.3302]], "relaxed_in": "r²SCAN+rVV10", "starting_structure": "a guess, made by putting other elements into another crystal's structure, and relaxing or resizing it with learned potentials"}, "ground_state": {"method": "r²SCAN+rVV10", "program": "our DFT code", "energy_above_hull_meV_per_atom": 18, "magnetic_order": "antiferromagnetic"}, "run_times": {"this_property": ["Our DFT code, r²SCAN+rVV10 single point with Bader charges (28 atoms, 60 k-points, spin-polarised): 2.5 min on 16 vCPUs (AMD EPYC)."]}}